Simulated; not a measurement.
{"formula": "PtSe2O5", "space_group": "C2/c", "property": "phonon spectrum", "method": {"name": "harmonic phonons by finite displacements in r²SCAN+rVV10", "program": "The DFT code for the forces and phonopy 4.13 for the interpolation, with our own scripts for the force constants and sums", "known_error": "In our tests of r²SCAN on insulators without moments, the highest optical frequency at Γ, without any longitudinal shift, was typically 1.3% from the measured one (91 crystals) and the entropy at 298 K 1.2% (62), with nine in ten within about 6 and 4%, but one soft polar mode was 30% too low."}, "notes": ["The force constants are from frozen waves at 6 distinct wavevectors, on a superlattice that is at least 11 Å across.", "The LO–TO splitting is from Born charges and ε∞ found by perturbation theory with r²SCAN.", "The sums over the modes are given whether or not the crystal survives to each temperature, and leave out anharmonicity and thermal expansion.", "An instability between the calculated wavevectors could be missed, as could a weak one to a uniform strain.", "The Debye temperature is that of a Debye spectrum with the same mean frequency, and can lie far from the usual one, which rests on the sound waves.", "The dispersion's lines are in the reciprocal axes of the conventional cell, and run from Γ up to the wave that doubles the primitive cell. A point with * is interpolated, which is least sure for the lowest branches, and can make a real mode imaginary. At ζ = 0 the longitudinal modes have their shift for that direction.", "Wavevectors q are in the reciprocal axes of the conventional cell.", "The values leave out spin–orbit coupling.", "The remaining notes are on the crystal's structure and ground state.", "In our tests on compounds of Rh, Ir, Pd, Pt or Au with oxygen or a halogen, the gap in r²SCAN+rVV10 was typically 30 to 50% narrower than HSE06's, which may itself be too wide."], "caution": "Some of these results are doubtful; see the notes after them.", "structure": {"cell": {"a": 12.018, "b": 5.822, "c": 6.81, "beta": 104.12}, "sites": [["Pt", "4a", 0, 0, 0], ["Se", "8f", 0.1394, 0.3964, 0.308], ["O", "4e", 0, 0.5265, 0.25], ["O", "8f", 0.1289, 0.2248, 0.1043], ["O", "8f", 0.1285, 0.2261, 0.5057]], "relaxed_in": "r²SCAN+rVV10", "starting_structure": "a guess, made by putting other elements into another crystal's structure, and relaxing or resizing it with learned potentials"}, "values": {"has_imaginary_modes": false, "highest_frequency_cm-1": 829, "optical_frequencies_at_gamma_cm-1": [68, 77, 96, 101, 102, 102, 114, 141, 150, 175, 182, 185, 210, 213, 218, 240, 272, 295, 296, 298, 337, 346, 346, 348, 365, 433, 450, 451, 452, 456, 470, 474, 532, 534, 536, 570, 594, 697, 723, 750, 781, 783, 790, 802, 819], "frequencies_at_zone_boundary_cm-1": {"q = (1, 0, 0)": [18, 40, 57, 70, 78, 90, 97, 102, 104, 125, 137, 145, 178, 184, 189, 205, 215, 217, 232, 283, 289, 296, 299, 344, 344, 349, 358, 362, 424, 447, 457, 459, 460, 460, 480, 534, 538, 553, 580, 615, 698, 720, 749, 786, 790, 796, 807, 812], "q = (0, 0, 1/2)": [41, 41, 52, 52, 66, 66, 100, 100, 136, 136, 144, 144, 168, 168, 191, 191, 223, 223, 249, 249, 285, 285, 330, 330, 348, 348, 361, 361, 442, 442, 453, 453, 454, 454, 515, 515, 533, 533, 582, 582, 735, 735, 776, 776, 790, 790, 814, 814], "q = (1/2, 1/2, 1/2)": [44, 56, 58, 66, 68, 77, 80, 101, 137, 141, 145, 152, 170, 174, 177, 179, 220, 222, 257, 258, 285, 292, 322, 328, 328, 329, 383, 385, 441, 441, 447, 449, 457, 462, 513, 522, 530, 536, 571, 595, 727, 731, 744, 747, 788, 794, 817, 825], "q = (1/2, 1/2, 0)": [44, 53, 57, 58, 67, 79, 85, 98, 115, 118, 143, 160, 162, 189, 189, 205, 211, 238, 246, 278, 281, 292, 293, 318, 340, 348, 376, 386, 420, 447, 448, 453, 453, 485, 487, 525, 533, 547, 571, 611, 710, 710, 761, 777, 781, 795, 802, 829], "q = (1, 0, 1/2)": [52, 52, 61, 61, 71, 71, 108, 108, 134, 134, 141, 141, 169, 169, 191, 191, 221, 221, 250, 250, 289, 289, 326, 326, 340, 340, 364, 364, 437, 437, 454, 454, 456, 456, 523, 523, 535, 535, 596, 596, 726, 726, 762, 762, 797, 797, 808, 808]}, "dispersion_cm-1": {"(ζ, 0, 0)": {"ζ = 0": [0, 0, 0, 68, 77, 96, 101, 102, 109, 114, 141, 150, 175, 182, 185, 210, 214, 218, 243, 272, 295, 296, 298, 342, 346, 348, 359, 365, 433, 451, 452, 452, 456, 470, 474, 532, 534, 553, 594, 612, 697, 723, 750, 781, 783, 800, 802, 819], "ζ = 1/2*": [25, 28, 41, 71, 80, 91, 94, 102, 112, 117, 140, 148, 175, 184, 186, 206, 215, 218, 237, 278, 291, 296, 300, 343, 343, 349, 358, 365, 428, 451, 454, 456, 458, 462, 479, 533, 536, 553, 586, 613, 698, 722, 749, 781, 790, 793, 809, 814], "ζ = 1": [18, 40, 57, 70, 78, 90, 97, 102, 104, 125, 137, 145, 178, 184, 189, 205, 215, 217, 232, 283, 289, 296, 299, 344, 344, 349, 358, 362, 424, 447, 457, 459, 460, 460, 480, 534, 538, 553, 580, 615, 698, 720, 749, 786, 790, 796, 807, 812]}, "(0, ζ, 0)": {"ζ = 0": [0, 0, 0, 68, 77, 96, 102, 102, 102, 114, 141, 150, 175, 182, 185, 210, 213, 218, 240, 272, 295, 296, 298, 337, 346, 348, 365, 365, 433, 450, 451, 452, 456, 470, 474, 532, 536, 550, 570, 594, 697, 723, 750, 781, 790, 802, 817, 819], "ζ = 1/2*": [34, 46, 55, 58, 64, 81, 82, 98, 119, 122, 141, 160, 164, 189, 189, 203, 211, 240, 247, 278, 282, 292, 293, 318, 340, 346, 377, 385, 420, 446, 447, 454, 454, 481, 487, 528, 533, 547, 567, 613, 710, 710, 761, 776, 781, 794, 804, 829], "ζ = 1": [18, 40, 57, 70, 78, 90, 97, 102, 104, 125, 137, 145, 178, 184, 189, 205, 215, 217, 232, 283, 289, 296, 299, 344, 344, 349, 358, 362, 424, 447, 457, 459, 460, 460, 480, 534, 538, 553, 580, 615, 698, 720, 749, 786, 790, 796, 807, 812]}, "(0, 0, ζ)": {"ζ = 0": [0, 0, 0, 72, 77, 96, 101, 102, 103, 114, 141, 150, 175, 183, 185, 210, 214, 218, 240, 272, 295, 296, 298, 342, 346, 348, 355, 365, 433, 450, 451, 452, 456, 470, 474, 532, 534, 538, 572, 594, 723, 750, 766, 781, 783, 800, 802, 819], "ζ = 1/4*": [18, 26, 32, 66, 70, 87, 99, 100, 115, 134, 141, 144, 165, 186, 187, 201, 216, 220, 240, 272, 276, 294, 316, 339, 346, 349, 357, 364, 436, 450, 451, 452, 455, 459, 493, 531, 533, 534, 575, 591, 726, 745, 768, 781, 784, 796, 808, 818], "ζ = 1/2": [41, 41, 52, 52, 66, 66, 100, 100, 136, 136, 144, 144, 168, 168, 191, 191, 223, 223, 249, 249, 285, 285, 330, 330, 348, 348, 361, 361, 442, 442, 453, 453, 454, 454, 515, 515, 533, 533, 582, 582, 735, 735, 776, 776, 790, 790, 814, 814]}}, "density_of_states": {"bin_width_cm-1": 50, "percent_of_modes": [4, 11, 9, 8, 7, 7, 8, 4, 5, 8, 7, 3, 1, 0, 5, 7, 4]}, "mean_frequency_cm-1": 366, "mean_frequency_by_element_cm-1": {"Pt": 137, "Se": 256, "O": 456}, "debye_temperature_of_the_mean_frequency_K": 702, "widest_gap_cm-1": 82, "branch_groups": [{"branches": 28, "range_cm-1": [0, 386], "kinetic_energy_percent": {"O": 44, "Se": 36, "Pt": 20}}, {"branches": 10, "range_cm-1": [420, 553], "kinetic_energy_percent": {"O": 90}}, {"branches": 2, "range_cm-1": [567, 615], "kinetic_energy_percent": {"O": 91}}, {"branches": 8, "range_cm-1": [697, 829], "kinetic_energy_percent": {"O": 87, "Se": 13}}], "zero_point_energy_meV_per_atom": 68.1, "vibrational_free_energy_meV_per_atom": {"50 K": 68, "100 K": 65, "200 K": 54, "298 K": 35, "600 K": -58, "1000 K": -236}, "vibrational_entropy_J_per_K_mol_atoms": {"50 K": 2.6, "100 K": 6.9, "200 K": 15.0, "298 K": 21.7, "600 K": 36.5, "1000 K": 48.5}, "isochoric_heat_capacity_J_per_K_mol_atoms": {"50 K": 4.2, "100 K": 8.5, "200 K": 15.0, "298 K": 18.7, "600 K": 22.9, "1000 K": 24.2}, "isochoric_specific_heat_at_298_K_J_per_g_K": 0.346, "mean_on_site_force_constant_N_per_m": {"Pt": 379, "Se": 487, "O": 242}, "rms_displacement_along_one_axis_at_298_K_Å": {"Pt": 0.098, "Se": 0.101, "O": 0.119}, "rms_displacement_along_one_axis_at_0_K_Å": {"Pt": 0.033, "Se": 0.039, "O": 0.06}, "rms_displacement_by_axis_at_298_K_Å": {"Pt": {"a": 0.093, "b": 0.097, "c": 0.104}, "Se": {"a": 0.098, "b": 0.097, "c": 0.109}, "O": {"a": 0.11, "b": 0.119, "c": 0.13}}}, "ground_state": {"method": "r²SCAN+rVV10", "program": "dft", "energy_above_hull_meV_per_atom": 68, "magnetic_order": "none"}, "notes_on_the_results": {"notes": ["The optical frequencies at Γ are without the shift of the longitudinal modes, which takes none above the highest.", "The zone's boundary is listed only where a wave doubles the cell. The softest mode there has 48% of its kinetic energy on Pt, 34% on Se and 18% on O, and moves the atoms mostly along c.", "The displacements are rough, since they rest on long waves that slide layers, chains or molecules past one another."]}, "run_times": {"this_property": ["r²SCAN+rVV10 single point, 119 runs: from 8 s (16 atoms, 120 k-points) to 74 s (32 atoms, 60 k-points) on 16 vCPUs, summing to 45 min.", "r²SCAN DFPT permittivity and Born charges with their ground state (16 atoms, 96 k-points, further k-points of its own for the field's response): 56 s on 16 vCPUs (AMD EPYC).", "phonopy, phonon spectrum and thermal properties from given force constants (16 atoms): 17 s on 4 vCPUs (Intel Xeon).", "phonopy, phonon density of states from given force constants (16 atoms): 9 s on 4 vCPUs (Intel Xeon).", "phonopy, phonon dispersion from given force constants (16 atoms): 2 s on 4 vCPUs (Intel Xeon).", "Together these used 12 vCPU-hours."]}}